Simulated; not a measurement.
{"material": "Pbam Bi₂Al₄O₉(100) on I-42d CdSnP₂(110)", "family": "junctions of semiconductors and insulators", "design": {"substrate": "CdSnP2", "film": "Bi2Al4O9", "fit": 1}, "method": "One abrupt interface between two stoichiometric slabs in vacuum, at 0 K, with the film strained to the substrate. Indices are on the axes of each space group's standard setting. Each crystal was relaxed beforehand in r²SCAN+rVV10 in VASP. The learned potential PET-MAD ranked its faces and endings, and with D3 chose the arrangement, and but for magnetic metals and some other magnets set the film's thinning and inner displacements and each slab's far face, which DFT holds as they are. r²SCAN+rVV10 in our DFT code (PAW, 480 eV, dipole correction) relaxed up to 6 Å on each side of the interface, and the same atoms of each slab alone, for up to three pairs of endings. The values are those of the pair with the highest work of separation less the cost of its two cuts, which is the potential's less what the bare slabs gain in DFT. Band edges are those of the unstrained bulk crystals in HSE06, plus any spin–orbit shift from r²SCAN in VASP, lined up by the atoms' potentials in each slab's middle, and followed to the interface along any field there.", "check_against_measurements": {"summary": "The valence offsets were compared with published measurements on 103 pairs, whatever face was measured, and the conduction offsets on 40, many of them derived from measured gaps. They were 0.91 and 0.93 eV off (root mean square). Half of the valence offsets were within 0.38 eV, but 19 missed by over 1 eV, and the worst by 3.9 eV. Sorted afterwards, those with a face that is said to be made neutral by a partly filled plane, or with a warning of a field, did no better than predicting no change, and those with a gap of over 6 eV were about 1.2 eV off. The work and the dipole are unchecked. About a fifth of the library was added after this comparison: most of its magnets, ordered alloys and semimetals, every crystal of over 24 atoms, and those with Pr, Nd or a noble gas.", "properties": {"valence offset": {"bar": "missed, with a mean error in a change of 0.92 eV, against a bar of 0.35 and 1.76 for predicting no change", "least_change_taken_as_resolved": "0.95 eV"}, "conduction offset": {"bar": "missed, with a mean error in a change of 0.70 eV, against a bar of 0.35 and 1.42 for predicting no change", "least_change_taken_as_resolved": "0.95 eV"}}}, "known_limit": "Our DFT code often warns that a k-mesh, which is shifted off Γ, lacks the crystal's symmetry. For 107 bulk crystals with that warning, the HSE06 gaps were within 0.1 eV of VASP's. Its effect on the slabs is untested.", "warnings": ["Only those faces of Bi₂Al₄O₉ that have small cells were tried, so it may have one of lower energy.", "Nothing tests how far the two crystals would react in time, or whether this interface could be grown. Other faces, endings or oxygen contents can give very different values."], "caution": "Some of these results are doubtful; see the notes after them.", "substrate": {"formula": "CdSnP2", "space_group": "I-42d", "lattice_lengths_A": [5.911, 5.911, 11.564], "face": "(110)", "cells_in_the_ending": 1, "outer_planes_before_relaxing": "CdSnP₂, CdSnP₂ at 2.1 Å", "on_the_relaxed_bare_face": "each element's outermost atom lies at a depth of 0.0 Å for P, 0.8 Å for Cd and 0.8 Å for Sn", "hse06_gap_eV": 1.2, "r2scan_rvv10_gap_without_spin_orbit_coupling_eV": 0.82, "spin_orbit_coupling_included": true, "bare_ionisation_energy_eV": 5.59, "bare_electron_affinity_eV": 4.39}, "film": {"formula": "Bi2Al4O9", "space_group": "Pbam", "lattice_lengths_A": [7.695, 8.102, 5.677], "face": "(100)", "cells_in_the_ending": 1, "outer_planes_before_relaxing": "Bi, AlO₄ at 1.5 Å, Al₂O at 2.6 Å", "on_the_relaxed_bare_face": "each element's outermost atom lies at a depth of 0.0 Å for Bi, 1.1 Å for O and 2.0 Å for Al", "note": "The lattice lengths are the unstrained crystal's, and the bare levels the strained film's.", "hse06_gap_eV": 3.86, "r2scan_rvv10_gap_without_spin_orbit_coupling_eV": 3.17, "spin_orbit_coupling_included": true, "bare_ionisation_energy_eV": 5.86, "bare_electron_affinity_eV": 2.0}, "fit": "2 cells of Bi₂Al₄O₉(100) on 2 of CdSnP₂(110), with [010] along [1-10], in 96.7 Å² and 238 atoms; the film is strained by +3.2% and +1.8% in the plane and −2.0% along its normal", "values": {"valence_offset_eV": -1.53, "conduction_offset_eV": 1.13, "work_of_separation_J_per_m2": 0.68, "shortest_distance_across_A": 1.65, "interface_dipole_eV": -1.27, "alignment": "straddling (type I), with the lower conduction edge in CdSnP₂ and the higher valence edge in CdSnP₂"}, "standard_errors": {}, "definitions": {"valence_offset_eV": "The film's valence edge less the substrate's.", "conduction_offset_eV": "The film's conduction edge less the substrate's.", "work_of_separation_J_per_m2": "The energy to part the interface into two relaxed slabs, with the film still strained.", "shortest_distance_across_A": "The shortest distance between an atom of the substrate and one of the film.", "interface_dipole_eV": "How far joining raises the film's levels against the substrate's, from where a common vacuum level puts them."}, "search": ["the learned potential PET-MAD, with D3's dispersion, relaxed 32 placings, and has a work of separation of 0.64 J/m² for this one", "CdSnP₂ ends, before relaxing and in one cell of its face, in CdSnP₂, CdSnP₂ at 2.1 Å", "Bi₂Al₄O₉ ends, before relaxing and in one cell of its face, in Bi, AlO₄ at 1.5 Å, Al₂O at 2.6 Å"], "other_endings": [], "bonding": "shortest distance across 1.65 Å (O–P, the film's atom first); contacts within 1.17 times their covalent radii and 0.7 Å of both atoms' shortest: O–P 1.0 per nm² at 1.65 Å, O–Sn 1.0 per nm² at 2.05 Å, Bi–P 1.0 per nm² at 2.80 Å", "structure": {"cell_A": [[4.898, 6.775, 0.0], [-9.371, 6.775, 0.0], [0.0, 0.0, 56.0]], "symbols": "P Cd Sn P P Cd Sn P P Cd Sn P P Cd Sn P P Cd Sn P P Cd Sn P P Cd Sn P P Cd Sn P P Cd Sn P P Cd Sn P P Cd Sn P P Cd Sn P P Cd Sn P P Cd Sn P P Cd Sn P P Cd Sn P P Cd Sn P P Cd Sn P P Cd Sn P P Cd Sn P P Cd Sn P P Cd Sn P Bi Al O O O O Al Al O O O O O Al Bi Bi Al O O O O Al Al O O O O O Al Bi Bi Al O O O O Al Al O O O O O Al Bi Bi Al O O O O Al Al O O O O O Al Bi Bi Al O O O O Al Al O O O O O Al Bi Bi Al O O O O Al Al O O O O O Al Bi Bi Al O O O O Al Al O O O O O Al Bi Bi Al O O O O Al Al O O O O O Al Bi Bi Al O O O O Al Al O O O O O Al Bi Bi Al O O O O Al Al O O O O O Al Bi", "substrate_atoms": 88, "positions_from_the_learned_potential_A": [[2.39, 6.08, 6.79], [2.16, 3.69, 7.56], [4.49, 6.94, 7.59], [-0.14, 2.6, 7.06], [-1.05, 5.94, 9.21], [-5.75, 6.76, 9.1], [-1.15, 3.43, 9.22], [-5.75, 9.33, 9.3], [0.04, 2.58, 11.29], [-0.01, 0.01, 11.36], [2.43, 3.39, 11.35], [2.46, 5.91, 11.33], [-5.77, 9.29, 13.39], [-1.12, 3.39, 13.42], [-5.8, 6.78, 13.42], [-1.05, 5.95, 13.45], [2.52, 5.95, 15.48], [2.45, 3.39, 15.51], [0.0, 0.0, 15.51], [0.03, 2.51, 15.54], [-1.08, 5.9, 17.57], [1.33, 6.78, 17.6], [-1.12, 3.39, 17.6], [-5.73, 9.34, 17.63], [0.07, 2.57, 19.66], [0.0, 0.0, 19.69], [2.45, 3.39, 19.69], [2.48, 5.9, 19.72], [-5.77, 9.29, 21.75], [-1.12, 3.39, 21.78], [-5.8, 6.78, 21.78], [-1.05, 5.95, 21.81], [2.5, 5.94, 23.91], [-6.77, 10.1, 24.08], [-0.03, 0.03, 23.81], [0.15, 2.54, 23.78], [-1.07, 5.97, 25.92], [1.38, 6.74, 26.16], [-1.15, 3.45, 25.71], [-5.88, 9.31, 26.46], [-0.18, 2.38, 27.73], [4.32, 6.57, 27.4], [1.82, 3.48, 28.74], [2.25, 5.99, 28.67], [-4.75, 6.08, 6.79], [-4.97, 3.69, 7.56], [-2.65, 6.94, 7.59], [-2.37, 9.37, 7.06], [-8.19, 5.94, 9.21], [1.39, 6.76, 9.1], [-3.39, 10.2, 9.22], [-3.51, 2.55, 9.3], [-2.2, 9.36, 11.29], [-2.25, 6.79, 11.36], [0.19, 10.16, 11.35], [-4.67, 5.91, 11.33], [1.36, 9.29, 13.39], [-3.35, 10.16, 13.42], [1.33, 6.78, 13.42], [-8.18, 5.95, 13.45], [-4.61, 5.95, 15.48], [-4.69, 3.39, 15.51], [-2.24, 6.78, 15.51], [-2.2, 9.29, 15.54], [-3.32, 12.68, 17.57], [-5.8, 6.78, 17.6], [-3.35, 10.16, 17.6], [-3.49, 2.57, 17.63], [-2.16, 9.34, 19.66], [-2.24, 6.78, 19.69], [-4.69, 3.39, 19.69], [-4.65, 5.9, 19.72], [1.36, 9.29, 21.75], [-3.35, 10.16, 21.78], [1.33, 6.78, 21.78], [-8.18, 5.95, 21.81], [-4.59, 5.93, 23.8], [0.13, 10.11, 23.81], [-2.22, 6.83, 23.84], [-2.3, 9.32, 23.95], [-3.31, 12.62, 25.8], [-5.75, 6.82, 25.9], [-3.49, 10.1, 26.08], [-3.49, 2.55, 25.9], [-2.02, 9.81, 28.1], [-2.2, 7.29, 27.85], [-4.88, 4.29, 27.18], [-4.06, 6.0, 28.97], [-1.08, 4.81, 49.21], [-2.74, 7.46, 47.14], [-2.08, 3.43, 48.05], [-4.46, 5.09, 47.84], [-1.83, 6.18, 47.88], [-4.24, 7.94, 47.88], [-5.42, 6.18, 46.88], [-3.11, 4.51, 46.88], [-1.79, 8.78, 46.6], [-6.28, 4.95, 45.8], [-4.02, 3.32, 45.81], [-3.53, 6.39, 45.83], [-1.51, 4.24, 45.78], [-0.91, 9.99, 45.7], [-0.19, 6.06, 45.5], [-2.64, 2.67, 44.29], [-3.3, 6.69, 44.07], [0.98, 7.68, 44.12], [-1.25, 9.52, 44.03], [-3.85, 8.39, 43.92], [-1.51, 6.7, 43.92], [-0.54, 8.15, 43.0], [-2.78, 9.77, 43.01], [-4.11, 5.57, 43.0], [0.51, 9.52, 42.07], [-1.81, 11.19, 42.07], [-2.08, 8.39, 41.96], [0.36, 6.83, 41.9], [-4.91, 4.47, 41.91], [-0.91, 5.05, 41.75], [1.54, 8.44, 40.48], [-2.46, 7.85, 40.33], [-2.09, 3.44, 40.34], [-4.53, 5.0, 40.28], [-1.94, 6.13, 40.17], [-4.26, 7.8, 40.17], [-5.23, 6.38, 39.23], [-2.99, 4.76, 39.24], [-1.66, 8.96, 39.23], [-6.29, 5.01, 38.3], [-3.96, 3.34, 38.3], [-3.69, 6.14, 38.19], [-1.44, 4.32, 38.13], [-0.86, 10.07, 38.14], [-0.17, 6.09, 37.98], [-2.62, 2.71, 36.71], [-3.31, 6.68, 36.56], [1.01, 7.71, 36.57], [-1.24, 9.53, 36.51], [-3.84, 8.4, 36.4], [-1.51, 6.73, 36.4], [-0.54, 8.15, 35.46], [-2.78, 9.77, 35.46], [-4.11, 5.57, 35.46], [0.51, 9.51, 34.51], [-1.84, 11.19, 34.51], [-2.09, 8.36, 34.44], [0.38, 6.84, 34.35], [-4.94, 4.45, 34.43], [-0.89, 5.06, 34.17], [1.58, 8.39, 32.95], [-2.46, 7.85, 32.81], [-2.02, 3.44, 32.8], [-4.68, 4.84, 32.69], [-2.03, 6.1, 32.63], [-4.25, 7.71, 32.68], [-5.29, 6.49, 31.76], [-2.85, 4.72, 31.68], [-1.62, 9.06, 31.86], [-6.34, 5.05, 30.85], [-3.92, 3.28, 30.9], [-3.8, 5.99, 30.59], [-1.48, 4.22, 30.46], [-0.64, 10.39, 31.46], [-2.5, 2.81, 29.26], [-5.77, 8.2, 49.21], [1.94, 4.08, 47.14], [-6.76, 6.82, 48.05], [0.23, 1.7, 47.84], [-6.51, 9.57, 47.88], [0.45, 4.55, 47.88], [-0.73, 2.79, 46.88], [-7.8, 7.9, 46.88], [2.9, 5.39, 46.6], [-1.59, 1.56, 45.8], [-8.7, 6.71, 45.81], [1.16, 3.0, 45.83], [-6.19, 7.63, 45.78], [3.77, 6.6, 45.7], [-4.88, 9.44, 45.5], [-7.32, 6.06, 44.29], [1.38, 3.3, 44.07], [-3.7, 11.07, 44.12], [3.43, 6.13, 44.03], [0.83, 5.0, 43.92], [-6.2, 10.09, 43.92], [-5.22, 11.54, 43.0], [1.9, 6.38, 43.01], [0.58, 2.19, 43.0], [-4.17, 12.91, 42.07], [2.88, 7.8, 42.07], [2.61, 5.0, 41.96], [-4.33, 10.21, 41.9], [-0.22, 1.08, 41.91], [-5.59, 8.44, 41.75], [-3.15, 11.83, 40.48], [2.23, 4.46, 40.33], [-6.78, 6.82, 40.34], [0.16, 1.61, 40.28], [-6.62, 9.52, 40.17], [0.43, 4.42, 40.17], [-0.55, 2.99, 39.23], [-7.67, 8.15, 39.24], [3.02, 5.57, 39.23], [-1.6, 1.63, 38.3], [-8.65, 6.73, 38.3], [0.99, 2.76, 38.19], [-6.13, 7.7, 38.13], [3.82, 6.68, 38.14], [-4.86, 9.48, 37.98], [-7.31, 6.1, 36.71], [1.37, 3.29, 36.56], [-3.68, 11.09, 36.57], [3.44, 6.14, 36.51], [0.85, 5.01, 36.4], [-6.2, 10.12, 36.4], [-5.22, 11.54, 35.46], [1.9, 6.38, 35.46], [0.58, 2.19, 35.46], [-4.19, 12.93, 34.52], [2.92, 7.81, 34.52], [2.61, 5.0, 34.42], [-4.32, 10.22, 34.36], [-0.19, 1.12, 34.32], [-5.6, 8.46, 34.23], [-3.25, 11.84, 32.94], [2.25, 4.46, 32.79], [-6.81, 6.86, 32.81], [0.22, 1.63, 32.66], [-6.61, 9.52, 32.68], [0.46, 4.41, 32.62], [-0.47, 3.08, 31.64], [-7.56, 8.25, 31.69], [3.13, 5.57, 31.78], [-1.57, 1.6, 30.77], [-8.71, 6.65, 30.56], [1.13, 2.81, 30.55], [-6.18, 7.67, 30.54], [3.81, 6.68, 30.69], [-7.01, 6.24, 29.24]], "relaxed_positions_A": [[2.39, 6.08, 6.79], [2.16, 3.69, 7.56], [4.49, 6.94, 7.59], [-0.14, 2.6, 7.06], [-1.05, 5.94, 9.21], [-5.75, 6.76, 9.1], [-1.15, 3.43, 9.22], [-5.75, 9.33, 9.3], [0.04, 2.58, 11.29], [-0.01, 0.01, 11.36], [2.43, 3.39, 11.35], [2.46, 5.91, 11.33], [-5.77, 9.29, 13.39], [-1.12, 3.39, 13.42], [-5.8, 6.78, 13.42], [-1.05, 5.95, 13.45], [2.52, 5.95, 15.48], [2.45, 3.39, 15.51], [0.0, 0.0, 15.51], [0.03, 2.51, 15.54], [-1.08, 5.9, 17.57], [1.33, 6.78, 17.6], [-1.12, 3.39, 17.6], [-5.73, 9.34, 17.63], [0.07, 2.57, 19.66], [0.0, 0.0, 19.69], [2.45, 3.39, 19.69], [2.48, 5.9, 19.72], [-5.77, 9.29, 21.75], [-1.12, 3.39, 21.78], [-5.8, 6.78, 21.78], [-1.05, 5.95, 21.81], [2.5, 5.93, 23.91], [-6.78, 10.09, 24.08], [-0.03, 0.01, 23.82], [0.14, 2.53, 23.79], [-1.06, 5.95, 25.93], [1.4, 6.71, 26.17], [-1.17, 3.42, 25.72], [-5.9, 9.32, 26.48], [-0.18, 2.4, 27.76], [4.33, 6.58, 27.42], [1.82, 3.5, 28.75], [2.27, 6.01, 28.7], [-4.75, 6.08, 6.79], [-4.97, 3.69, 7.56], [-2.65, 6.94, 7.59], [-2.37, 9.37, 7.06], [-8.19, 5.94, 9.21], [1.39, 6.76, 9.1], [-3.39, 10.2, 9.22], [-3.51, 2.55, 9.3], [-2.2, 9.36, 11.29], [-2.25, 6.79, 11.36], [0.19, 10.16, 11.35], [-4.67, 5.91, 11.33], [1.36, 9.29, 13.39], [-3.35, 10.16, 13.42], [1.33, 6.78, 13.42], [-8.18, 5.95, 13.45], [-4.61, 5.95, 15.48], [-4.69, 3.39, 15.51], [-2.24, 6.78, 15.51], [-2.2, 9.29, 15.54], [-3.32, 12.68, 17.57], [-5.8, 6.78, 17.6], [-3.35, 10.16, 17.6], [-3.49, 2.57, 17.63], [-2.16, 9.34, 19.66], [-2.24, 6.78, 19.69], [-4.69, 3.39, 19.69], [-4.65, 5.9, 19.72], [1.36, 9.29, 21.75], [-3.35, 10.16, 21.78], [1.33, 6.78, 21.78], [-8.18, 5.95, 21.81], [-4.59, 5.95, 23.81], [0.13, 10.13, 23.81], [-2.22, 6.83, 23.85], [-2.32, 9.32, 23.97], [-3.3, 12.62, 25.82], [-5.72, 6.81, 25.96], [-3.49, 10.1, 26.12], [-3.51, 2.52, 25.9], [-2.01, 9.75, 28.15], [-2.27, 7.23, 27.83], [-4.89, 4.25, 27.18], [-4.13, 5.97, 28.98], [-1.08, 4.83, 49.22], [-2.74, 7.48, 47.15], [-2.08, 3.45, 48.06], [-4.46, 5.1, 47.85], [-1.83, 6.2, 47.89], [-4.24, 7.96, 47.89], [-5.42, 6.2, 46.89], [-3.11, 4.53, 46.89], [-1.79, 8.8, 46.61], [-6.28, 4.97, 45.81], [-4.02, 3.34, 45.82], [-3.53, 6.41, 45.84], [-1.51, 4.26, 45.79], [-0.92, 10.01, 45.71], [-0.19, 6.08, 45.51], [-2.64, 2.69, 44.3], [-3.3, 6.71, 44.08], [0.98, 7.7, 44.13], [-1.25, 9.54, 44.04], [-3.85, 8.41, 43.93], [-1.52, 6.72, 43.93], [-0.54, 8.17, 43.01], [-2.78, 9.79, 43.02], [-4.11, 5.59, 43.01], [0.51, 9.54, 42.08], [-1.81, 11.21, 42.08], [-2.08, 8.41, 41.97], [0.36, 6.84, 41.91], [-4.91, 4.48, 41.92], [-0.91, 5.07, 41.76], [1.54, 8.46, 40.49], [-2.46, 7.87, 40.34], [-2.09, 3.46, 40.35], [-4.53, 5.02, 40.29], [-1.94, 6.15, 40.18], [-4.26, 7.82, 40.18], [-5.23, 6.4, 39.24], [-2.99, 4.78, 39.24], [-1.66, 8.98, 39.24], [-6.29, 5.03, 38.31], [-3.96, 3.36, 38.3], [-3.69, 6.16, 38.2], [-1.44, 4.34, 38.14], [-0.87, 10.09, 38.15], [-0.17, 6.11, 37.99], [-2.62, 2.73, 36.72], [-3.32, 6.7, 36.57], [1.01, 7.72, 36.58], [-1.25, 9.55, 36.52], [-3.84, 8.42, 36.41], [-1.51, 6.75, 36.41], [-0.54, 8.17, 35.47], [-2.78, 9.79, 35.47], [-4.11, 5.59, 35.47], [0.51, 9.53, 34.52], [-1.84, 11.21, 34.52], [-2.09, 8.38, 34.46], [0.38, 6.86, 34.35], [-4.94, 4.46, 34.44], [-0.88, 5.08, 34.16], [1.58, 8.42, 32.96], [-2.46, 7.87, 32.82], [-2.01, 3.46, 32.81], [-4.68, 4.86, 32.7], [-2.03, 6.12, 32.63], [-4.25, 7.72, 32.69], [-5.29, 6.51, 31.77], [-2.85, 4.73, 31.68], [-1.62, 9.07, 31.88], [-6.34, 5.06, 30.88], [-3.92, 3.29, 30.93], [-3.81, 6.01, 30.6], [-1.5, 4.23, 30.46], [-0.64, 10.41, 31.48], [-2.51, 2.79, 29.27], [-5.77, 8.22, 49.22], [1.94, 4.1, 47.15], [-6.77, 6.84, 48.06], [0.22, 1.72, 47.85], [-6.52, 9.59, 47.89], [0.45, 4.57, 47.89], [-0.73, 2.81, 46.89], [-7.8, 7.92, 46.89], [2.9, 5.41, 46.61], [-1.59, 1.58, 45.81], [-8.7, 6.72, 45.82], [1.16, 3.02, 45.84], [-6.19, 7.64, 45.79], [3.77, 6.62, 45.71], [-4.88, 9.46, 45.51], [-7.33, 6.07, 44.3], [1.38, 3.32, 44.08], [-3.7, 11.09, 44.13], [3.43, 6.15, 44.04], [0.83, 5.02, 43.93], [-6.2, 10.1, 43.93], [-5.22, 11.56, 43.01], [1.9, 6.4, 43.02], [0.57, 2.2, 43.01], [-4.17, 12.92, 42.08], [2.87, 7.82, 42.08], [2.61, 5.02, 41.97], [-4.33, 10.23, 41.91], [-0.22, 1.1, 41.92], [-5.6, 8.46, 41.76], [-3.15, 11.85, 40.49], [2.23, 4.48, 40.34], [-6.78, 6.84, 40.35], [0.16, 1.63, 40.29], [-6.62, 9.54, 40.18], [0.43, 4.43, 40.18], [-0.55, 3.01, 39.24], [-7.67, 8.17, 39.24], [3.02, 5.59, 39.24], [-1.6, 1.65, 38.31], [-8.65, 6.75, 38.3], [0.99, 2.78, 38.2], [-6.13, 7.72, 38.14], [3.82, 6.7, 38.15], [-4.86, 9.5, 37.99], [-7.31, 6.11, 36.72], [1.37, 3.31, 36.57], [-3.68, 11.11, 36.58], [3.44, 6.16, 36.52], [0.85, 5.03, 36.41], [-6.2, 10.13, 36.41], [-5.22, 11.56, 35.47], [1.9, 6.4, 35.47], [0.57, 2.2, 35.47], [-4.19, 12.95, 34.53], [2.91, 7.83, 34.54], [2.61, 5.02, 34.43], [-4.32, 10.24, 34.36], [-0.2, 1.13, 34.33], [-5.61, 8.48, 34.22], [-3.25, 11.86, 32.95], [2.25, 4.46, 32.8], [-6.8, 6.87, 32.83], [0.2, 1.65, 32.68], [-6.63, 9.52, 32.68], [0.46, 4.43, 32.61], [-0.47, 3.1, 31.64], [-7.59, 8.22, 31.67], [3.18, 5.56, 31.8], [-1.56, 1.62, 30.8], [-8.66, 6.72, 30.66], [1.12, 2.81, 30.55], [-6.17, 7.68, 30.55], [3.85, 6.71, 30.76], [-6.98, 6.24, 29.23]], "largest_force_eV_per_A": 0.066}, "notes_on_the_results": {"warnings": ["The joined cell has rearranged, moving an atom of Sn in CdSnP₂ by 1.2 Å, and another search could end elsewhere."]}, "run_times": ["structure search with the learned potential PET-MAD and D3 (238 atoms): 436 s on 16 vCPUs (AMD EPYC).", "r²SCAN+rVV10 potentials and edges of a bulk crystal in our DFT code, 2 runs (8 to 30 atoms): 7 to 12 s each on 16 vCPUs (AMD EPYC).", "HSE06 band edges of a bulk crystal in our DFT code (8 atoms): 9 s on 16 vCPUs (AMD EPYC).", "HSE06 band edges of a bulk crystal in our DFT code (30 atoms): 16 s on 60 vCPUs (AMD EPYC).", "r²SCAN+rVV10 relaxation of a slab in our DFT code, 3 runs (88 to 238 atoms): 72 to 1,770 s each on 16 vCPUs (AMD EPYC, Intel Xeon).", "r²SCAN+rVV10 single point of a slab in our DFT code, 3 runs (88 to 238 atoms): 92 to 803 s each on 16 vCPUs (Intel Xeon)."]}